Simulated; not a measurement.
{"film": "amorphous InGaZnO₄ of low density (4.75 g/cm³)", "defect": "a doubly ionised oxygen vacancy", "series": "Oxygen vacancies in whole cells of amorphous In–Ga–Zn oxides, from film to film", "method": "Plane-wave PAW DFT in our DFT code, at the one k-point (¼, ¼, ¼) and at the film's own fixed lattice. r²SCAN found the structures, with the middle of a smooth cutoff at 330 eV in the searches and then at 540 eV. HSE06, DD-PBE0 and HISS are single points at those structures, at 510 eV. DD-PBE0 has 1/ε∞ = 0.337 of exact exchange, by the film's calculated ε∞, and HISS is a double range-separated hybrid. An even number of electrons was relaxed without spin, and then tested for a lower magnetic state in r²SCAN, but not in the hybrids. \"HSE06, relaxed\" has each structure converged again in HSE06. The search alone was at the k-point (½, ½, ½). A site is named by the metals about its O in the perfect film. A vacancy's site is the O's place that is left over when all O are matched to those by the least movement. The vacancy was relaxed at every O, and again with each near O halfway into it. Further starts came from a learned potential, which relaxed nine hard shakes at every O, and annealed the 16 lowest sites for 16 ps at up to 900 K. The neutral vacancy was relaxed at every O and about the lowest ionised forms, with metals drawn together, but had no anneal of its own, which may raise the level. A neutral form counts only if it keeps its electrons, though one that gives them to the conduction band may lie lower. A minimum or a hop wasn't kept if its atoms that move over 0.5 Å (16 or more, for a neutral form) form a chain across the cell, and so join their own images. A glass can relax for good when it's disturbed. So at low or limiting minima the defect was undone and the film relaxed, and any gain of over 0.05 eV was added back there, and at each minimum that is nearer to that film than to the first. That test can miss a gain, so a low site may still owe some of its depth to one. It can also find a gain that a form hadn't taken, which puts that form too high. A vacancy's O was put back in its own place and in other holes, 24 of them for the lowest sites. Hops between those minima were then tried in rounds, the likeliest to carry the flow first, by nudged elastic bands, and each saddle was converged and relaxed down both sides. It gets the lesser of their gains, and lies no lower than either. A converged elastic band also joins its own ends, at its top, and a low one that failed to was run longer, with twice the images. A band can step over a narrow saddle or a gain, or pass through a minimum or a hop that spans the cell, and so may join its ends too low. A minimum's chain across the cell was counted from the first film. But once the search had ended, up to two refused minima of charge +2 were tested further, if they lay over 0.05 eV under the lowest and had no chain as counted from a film that had relaxed for good. Each was kept if it stayed that low after more tests for a gain, and also after allowing for its change against plain vacancies in a cell four times as large. A gain that those tests found was also added back at any kept minimum that is nearer to its film than to every earlier one. The long-range barrier is the top of the lowest way that was found from a site to its own periodic image, over the cell's lowest site, without the zero-point energy. The diffusivity D is that of one defect in equilibrium on the whole periodic network, as the mean of three axes. The search aims at the lowest way in any direction, so D is often that of one channel, which repeats from cell to cell. Rates are from harmonic transition-state theory with quantum modes and no thermal expansion, times Skodje and Truhlar's tunnelling factor for a parabolic barrier. A prefactor is one saddle's rate divided by exp(−barrier/kT), so it includes the zero-point energy, which the barrier leaves out. Every method's rate has r²SCAN's prefactor, in which any other mode within 15 cm⁻¹ of zero counts as 15. The modes are the whole cell's, at the search's settings. A site's share of the time includes its vibrations' free energy, and a rate from the lowest site counts only for that site's share. Only the sites and saddles that matter most were converged at 540 eV, and have their own hybrids and modes. The rest keep the search's energies, moved as those moved on average, though a hybrid can reorder them by a few tenths of an eV. A linear fit of ours, of the hybrids' energies to interatomic distances, then picked any further minima of charge +2 that a hybrid might put under the lowest, and up to three of those were converged too. One was passed over if it lay in another relaxed film, or if its own or a neighbour's undoing showed a gain in r²SCAN, or by that fit one of over half its depth in a hybrid. No value is the fit's. It also picked saddles to converge, where their assumed heights made a hybrid's way across seem too low or too high. A step's free energy is never taken as lower than that of either end. Where unconverged minima more than halved D in that way, the weightiest were converged too. A missed hop would make D too low, and a missed deeper site too high. A real film also has rarer and deeper sites than one cell, and other defects that trap, so fewer defects should move more slowly there. A formation energy has the Fermi level at the same method's conduction edge, with the atoms at rest, counts O from ½O₂ and H from ½H₂, and has Kumagai and Oba's correction for a charge's images, as the mean over the cell's converged structures at that charge. The level is the Fermi level at which the lowest forms that were found at the two charges tie, wherever they lie in the cell. It's counted from that edge, so one in the gap is negative. D is the vacancy's, as the net flow of O that it carries, and not a tracer's. D at the edge is for the Fermi level at the conduction edge, if the ionised vacancy freely becomes the cell's lowest neutral one, which is assumed not to move. That one's hops would raise it, and a lower neutral form would lower it. It leaves out the charge +1, and the change in vibrations between those two. In, Ga and Zn count as bonded to O within 2.65, 2.35 and 2.5 Å, and to H within 2.45, 2.2 and 2.25. A bond to O is broken or made if it passes that by 0.15 Å on both sides.", "film's_making": "The film is modelled by 8 cubic, periodic and stoichiometric cells of 168 atoms, with no surface and no hydrogen of their own. A learned potential cooled each from a melt, at 10 K/ps from 1,900 to 700 K, in a swollen box that it then released, which left it less dense, with wider voids. r²SCAN relaxed the cells to zero pressure, though a cube keeps a shear stress of about 1 GPa, and aged them: it put a vacancy (neutral, and +2) or a proton at each O, or a hydride beside each metal atom, relaxed, undid that and relaxed again, and kept any form that was over 0.04 eV lower with no O–O or metal–metal bond. A wider search can still find lower ones. A sputtered or ALD film isn't made so, and its structure may differ.", "known_errors": "An ionised vacancy's change fills much of so small a cell, so one cell's figures are rough. In six cells of different compositions, r²SCAN's search went on with more starts at every O, about 65% more hops and a longer anneal at 1,000 K. That found a lower way across in three, by 0.10 to 0.32 eV, and moved the barrier by 0.13 eV (root mean square; 9%) and D at 300 °C by 0.9 of a decade. In 12 cells the lowest site and the two weightiest saddles were converged again in a cell eight times as large, in r²SCAN at the lower cutoff and with no new search. The heights of 19 saddles moved by 0.27 eV (root mean square; 19% of the mean barrier), and by up to 0.8, while 5 didn't converge. None of those cells was of lowered density. A minimum that is nearer to several relaxed films than to the first takes the greatest of their gains, which may be too much. At the search's own sites every method takes r²SCAN's gain, which the lowest has in about a third of the cells. Some of a site's depth in a hybrid may be a gain of the film's that r²SCAN lacks. The remaining tests were of single hops in such films. At the full cutoff and with opposite finite differences, 12 hops' r²SCAN prefactors moved by 0.08 of a decade (root mean square; 20%), but the harmonic approximation itself wasn't tested. At the same structures, 31 r²SCAN barriers differed in VASP by 0.05 eV (root mean square; 6%). Against the RPA at the same structures, 36 barriers of defects with H were on average 12% lower in r²SCAN, and 7 to 8% in HSE06 and DD-PBE0, while HISS's scattered by 12%. For 24 of bare vacancies, the root mean square difference was 5% in HSE06 and DD-PBE0, 10% in r²SCAN and 14% in HISS.", "lab_check": "We found no measured barrier or rate that is known to be this defect's, so these values are unchecked. Models of films' anneals and transistors' drift that were built on like calculations have missed their tests against measurements.", "cell": {"name": "cell 4", "atoms": "In24 Ga24 Zn24 O96", "side_Å": 13.71, "film's_density_g/cm³": 4.75, "defects_per_cm³": "4e+20"}, "search": "673 relaxations and 810 tried hops gave 565 minima and 386 saddles that were kept. Of those, 6 sites and 8 tops were converged at 540 eV and kept, which in r²SCAN at 300 °C have 98% of the defect's time and 81% of the resistance. The main ones are given.", "lowest_sites": [{"site": "O 72 (In3)", "film's_change": {"furthest_move": "In by 1.20 Å", "move_over_0.5_Å": "2 In, 7 O and 2 Zn", "bonds_broken": "2 Zn–O", "bonds_made": "2 In–O and 3 Zn–O"}, "over_the_lowest_eV": {"r²SCAN": 0.0, "HSE06": 0.0, "DD-PBE0": 0.0, "HISS": 0.03, "HSE06, relaxed": 0.0}, "share_of_the_defect's_time_in_r²SCAN": {"100 °C": "100%", "400 °C": "90%"}}, {"site": "O 72 (In3)", "film's_change": {"furthest_move": "Ga by 2.11 Å", "move_over_0.5_Å": "1 Ga, 2 In, 8 O and 2 Zn", "bonds_broken": "2 Ga–O and 3 Zn–O", "bonds_made": "2 In–O, 2 Ga–O and 3 Zn–O"}, "over_the_lowest_eV": {"r²SCAN": 0.14, "HSE06": 0.14, "DD-PBE0": 0.09, "HISS": 0.06, "HSE06, relaxed": 0.15}, "share_of_the_defect's_time_in_r²SCAN": {"100 °C": "0%", "400 °C": "1%"}, "notes": ["Here or in a minimum beside it the film itself has relaxed for good, for which 0.48 eV, from the search, was added to every method's energy."]}, {"site": "O 72 (In3)", "film's_change": {"furthest_move": "Ga by 2.32 Å", "move_over_0.5_Å": "1 Ga, 3 Zn, 3 In and 9 O", "bonds_broken": "2 Ga–O and 4 Zn–O", "bonds_made": "1 In–O, 2 Ga–O and 4 Zn–O"}, "over_the_lowest_eV": {"r²SCAN": 0.2, "HSE06": 0.18, "DD-PBE0": 0.08, "HISS": 0.0, "HSE06, relaxed": 0.19}, "share_of_the_defect's_time_in_r²SCAN": {"100 °C": "0%", "400 °C": "0%"}, "notes": ["Here or in a minimum beside it the film itself has relaxed for good, for which 0.48 eV, from the search, was added to every method's energy."]}], "lowest_way_across_in_r²SCAN": {"steps": 14, "sites": "O 154 (GaZn3), O 136 (Ga2Zn), O 72 (In3), O 122 (InGaZn), O 78 (InGaZn), O 154 (GaZn3)"}, "limiting_steps": [{"step": "the film rearranges about the defect", "top": "a saddle", "sites": ["GaZn3"], "O_moves_Å": 1.27, "film's_change": {"furthest_move": "O by 1.27 Å", "move_over_0.5_Å": "2 O and 1 Zn", "bonds_broken": "1 Ga–O and 1 Zn–O", "bonds_made": "2 In–O and 2 Zn–O"}, "moving_O's_metals": "Ga at 1.78 Å (4 O), Zn at 1.85 Å (3 O)", "atoms_within_3.5_Å_of_the_moving_O_xyz": "O 0.00 0.00 0.00; Ga -0.11 -1.66 -0.64; Zn 0.78 0.63 1.56; Ga 2.36 0.97 -0.58; O -2.14 -1.75 -0.94; O 1.43 2.53 -0.32; O 0.74 -1.90 -2.21; O 2.68 0.67 1.29; O 0.24 -3.03 0.52; In -2.72 -1.13 1.00; O -0.14 1.83 2.62; O 2.64 0.06 -2.13; O -1.65 3.00 0.34", "imaginary_wavenumber_cm⁻¹": 159, "over_the_lowest_site_eV": {"r²SCAN": 1.37, "HSE06": 1.53, "DD-PBE0": 1.59, "HSE06, relaxed": 1.53}, "prefactor_from_r²SCAN's_lowest_site_THz": {"100 °C": 57.0, "200 °C": 65.0, "300 °C": 69.0, "400 °C": 73.0}, "share_of_the_network's_resistance_in_r²SCAN": {"100 °C": "50%", "400 °C": "10%"}, "sets_the_barrier_in": ["r²SCAN", "HSE06", "DD-PBE0", "HISS", "HSE06, relaxed"]}, {"step": "the film rearranges about the defect", "top": "a saddle", "sites": ["In3", "Ga2Zn"], "O_moves_Å": 1.3, "film's_change": {"furthest_move": "O by 1.30 Å", "move_over_0.5_Å": "6 O and 1 Zn", "bonds_broken": "1 Ga–O and 1 Zn–O", "bonds_made": "1 Ga–O and 3 Zn–O"}, "moving_O's_metals": "Ga at 1.81 Å (4 O), Ga at 1.94 Å (5 O), Ga at 2.07 Å (4 O), Zn at 2.44 Å (5 O)", "imaginary_wavenumber_cm⁻¹": 94, "over_the_lowest_site_eV": {"r²SCAN": 1.21, "HSE06": 1.36, "DD-PBE0": 1.42, "HSE06, relaxed": 1.35}, "prefactor_from_r²SCAN's_lowest_site_THz": {"100 °C": 6.0, "200 °C": 6.0, "300 °C": 6.0, "400 °C": 6.0}, "share_of_the_network's_resistance_in_r²SCAN": {"100 °C": "11%", "400 °C": "33%"}}, {"step": "the film rearranges about the defect", "top": "a saddle", "sites": ["Ga2Zn"], "O_moves_Å": 1.47, "film's_change": {"furthest_move": "O by 1.47 Å", "move_over_0.5_Å": "1 O and 2 Ga", "bonds_broken": "1 In–O, 2 Ga–O and 2 Zn–O", "bonds_made": "2 In–O and 1 Ga–O"}, "moving_O's_metals": "In at 2.09 Å (4 O), Ga at 2.21 Å (5 O), In at 2.34 Å (5 O), In at 2.35 Å (5 O)", "atoms_within_3.5_Å_of_the_moving_O_xyz": "O 0.00 0.00 0.00; In -2.09 0.05 -0.07; Ga 0.70 -0.19 -2.08; In 0.08 -0.48 2.28; In 1.40 1.86 0.30; O 1.27 1.54 -1.74; O 1.94 0.50 1.87; O -1.97 -0.07 2.05; O -0.99 -0.74 -2.65; O -0.04 -2.56 2.04; O 0.04 -3.21 -0.99; Ga 0.94 -3.18 0.63; O 2.49 -2.24 0.47", "imaginary_wavenumber_cm⁻¹": 81, "over_the_lowest_site_eV": {"r²SCAN": 1.18, "HSE06": 1.4, "DD-PBE0": 1.47, "HISS": 1.52, "HSE06, relaxed": 1.4}, "prefactor_from_r²SCAN's_lowest_site_THz": {"100 °C": 3.8, "200 °C": 4.1, "300 °C": 4.2, "400 °C": 4.4}, "share_of_the_network's_resistance_in_r²SCAN": {"100 °C": "7%", "400 °C": "28%"}}], "long-range_barrier_eV": {"r²SCAN": 1.37, "HSE06": 1.53, "DD-PBE0": 1.59, "HSE06, relaxed": 1.53}, "its_range_across_methods": {"eV": 0.24, "percent_of_their_mean": 16}, "that_barrier_plus_the_lowest_site's_formation_energy_eV": {"r²SCAN": 3.87, "HSE06": 4.21, "DD-PBE0": 5.56, "HISS": 5.12, "HSE06, relaxed": 4.26}, "plainly_relaxed_vacancies_over_the_lowest_site_in_r²SCAN_eV": {"least": 0.0, "median": 1.83}, "level_(+2/0)_between_the_lowest_forms,_from_the_conduction_edge_eV": {"r²SCAN": 0.04, "HSE06": -0.14, "DD-PBE0": -0.69, "HISS": -0.35, "HSE06, relaxed": -0.18}, "diffusivity": {"100 °C": {"log10_of_D_in_cm²/s": {"r²SCAN": -18.8, "HSE06": -21.1, "DD-PBE0": -22.2, "HISS": -22.4, "HSE06, relaxed": -21.1}, "range_in_decades": 3.6, "log10_of_D_at_the_edge": {"r²SCAN": -18.8, "HSE06": -25.0, "DD-PBE0": -40.9, "HISS": -31.2, "HSE06, relaxed": -25.9}}, "200 °C": {"log10_of_D_in_cm²/s": {"r²SCAN": -15.0, "HSE06": -16.8, "DD-PBE0": -17.7, "HISS": -18.0, "HSE06, relaxed": -16.9}, "range_in_decades": 3.0, "log10_of_D_at_the_edge": {"r²SCAN": -15.0, "HSE06": -19.9, "DD-PBE0": -32.4, "HISS": -24.8}}, "300 °C": {"log10_of_D_in_cm²/s": {"r²SCAN": -12.6, "HSE06": -14.1, "DD-PBE0": -14.8, "HISS": -15.1, "HSE06, relaxed": -14.1}, "range_in_decades": 2.5}, "400 °C": {"log10_of_D_in_cm²/s": {"r²SCAN": -10.9, "HSE06": -12.2, "DD-PBE0": -12.8, "HISS": -13.1, "HSE06, relaxed": -12.2}, "range_in_decades": 2.1, "log10_of_D_at_the_edge": {"r²SCAN": -11.0, "HSE06": -14.4, "DD-PBE0": -23.1, "HISS": -17.6, "HSE06, relaxed": -14.9}}}, "Arrhenius_fit_of_D": {"activation_energy_eV": {"r²SCAN": 1.3, "HSE06": 1.47, "DD-PBE0": 1.56, "HSE06, relaxed": 1.47}, "log10_of_D0_in_cm²/s": {"r²SCAN": -1.2, "HSE06": -1.2, "DD-PBE0": -1.1, "HISS": -1.5, "HSE06, relaxed": -1.2}}, "notes": ["The defect was undone at 83 minima of charge +2, and gains of up to 1.81 eV were added back at 128 of all 565. Without that, r²SCAN's barrier in the search would be 2.47 eV and not 1.37.", "In the search's r²SCAN a refused minimum lay 0.42 eV (30% of the long-range barrier) under the lowest site, in a film that had relaxed for good, with the gain that was then known added back. It wasn't kept, as its own or a neighbouring minimum's test found a still lower film, though it may not have taken all that gain."], "run_times": ["rough r²SCAN relaxations of a search, in our DFT code, 54 runs (168 atoms): 23 to 979 s each on 8 vCPUs (AMD EPYC, Intel Xeon).", "rough r²SCAN searches for saddles, from guesses or nudged elastic bands, with their descents, in our DFT code, 26 runs (167 atoms): 39 to 144 s each on one H100.", "rough r²SCAN searches for saddles, from guesses or nudged elastic bands, with their descents, in our DFT code, 244 runs (167 atoms): 21 to 172 s each on one H200.", "rough r²SCAN relaxations of a search, in our DFT code, 23 runs (168 atoms): 10 to 37 s each on one H100.", "rough r²SCAN relaxations of a search, in our DFT code, 320 runs (168 atoms): 8 to 51 s each on one H200.", "rough r²SCAN nudged elastic bands with twice the images, and their saddles and descents, in our DFT code, 2 runs (167 atoms): 81 to 86 s each on one H200.", "rough r²SCAN relaxations of a search, in our DFT code, 16 runs (168 atoms): 117 to 1,412 s each on 4 vCPUs (AMD EPYC, Intel Xeon).", "r²SCAN relaxation and single point, in our DFT code, 6 runs (167 atoms): 12 to 17 s each on one H200.", "single points in HSE06, DD-PBE0, HISS, with the search for lower states, in our DFT code, 14 runs (167 atoms): 39 to 65 s each on one H200.", "HSE06 relaxation and single point, in our DFT code, 6 runs (167 atoms): 21 to 27 s each on one H200.", "the whole cell's rough r²SCAN force constants, by finite differences, in our DFT code, 14 runs (167 atoms): 122 to 166 s each on one H200.", "r²SCAN saddle search and single point, in our DFT code, 8 runs (167 atoms): 14 to 28 s each on one H200.", "HSE06 saddle search and single point, in our DFT code, 8 runs (167 atoms): 31 to 39 s each on one H200.", "the molecule O₂ in each method, in our DFT code (2 atoms): 75 s on one H200."]}